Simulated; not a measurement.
{"material": "R3m Sb₂TeSe₂(0001) on P6₃mc CdSe(10-10)", "family": "junctions of semiconductors and insulators", "design": {"substrate": "CdSe", "film": "Sb2TeSe2", "fit": 1}, "method": "One abrupt interface between two stoichiometric slabs in vacuum, at 0 K, with the film strained to the substrate. Indices are on the axes of each space group's standard setting. Each crystal was relaxed beforehand in r²SCAN+rVV10 in VASP. The learned potential PET-MAD ranked its faces and endings, and with D3 chose the arrangement, and but for magnetic metals and some other magnets set the film's thinning and inner displacements and each slab's far face, which DFT holds as they are. r²SCAN+rVV10 in our DFT code (PAW, 480 eV, dipole correction) relaxed up to 6 Å on each side of the interface, and the same atoms of each slab alone, for up to three pairs of endings. The values are those of the pair with the highest work of separation less the cost of its two cuts, which is the potential's less what the bare slabs gain in DFT. Band edges are those of the unstrained bulk crystals in HSE06, plus any spin–orbit shift, lined up by the atoms' potentials in each slab's middle, and followed to the interface along any field there. The spin–orbit shifts of Sb₂TeSe₂ are HSE06's own, on that build. They're how far the whole zone's edges move, against the mean potential, when the coupling is turned on. The spin–orbit shifts of CdSe are from r²SCAN in VASP.", "check_against_measurements": {"summary": "The valence offsets were compared with published measurements on 103 pairs, whatever face was measured, and the conduction offsets on 40, many of them derived from measured gaps. They were 0.91 and 0.93 eV off (root mean square). Half of the valence offsets were within 0.38 eV, but 19 missed by over 1 eV, and the worst by 3.9 eV. Sorted afterwards, those with a face that is said to be made neutral by a partly filled plane, or with a warning of a field, did no better than predicting no change, and those with a gap of over 6 eV were about 1.2 eV off. The work and the dipole are unchecked. About a fifth of the library was added after this comparison: most of its magnets, ordered alloys and semimetals, every crystal of over 24 atoms, and those with Pr, Nd or a noble gas.", "properties": {"valence offset": {"bar": "missed, with a mean error in a change of 0.92 eV, against a bar of 0.35 and 1.76 for predicting no change", "least_change_taken_as_resolved": "0.95 eV"}, "conduction offset": {"bar": "missed, with a mean error in a change of 0.70 eV, against a bar of 0.35 and 1.42 for predicting no change", "least_change_taken_as_resolved": "0.95 eV"}}}, "known_limit": "Our DFT code often warns that a k-mesh, which is shifted off Γ, lacks the crystal's symmetry. For 107 bulk crystals with that warning, the HSE06 gaps were within 0.1 eV of VASP's. Its effect on the slabs is untested.", "warnings": ["Nothing tests how far the two crystals would react in time, or whether this interface could be grown. Other faces, endings or oxygen contents can give very different values."], "caution": "Some of these results are doubtful; see the notes after them.", "substrate": {"formula": "CdSe", "space_group": "P6_3mc", "lattice_lengths_A": [4.328, 4.328, 7.049], "face": "(10-10)", "cells_in_the_ending": 1, "outer_planes_before_relaxing": "CdSe, CdSe at 1.2 Å", "on_the_relaxed_bare_face": "each element's outermost atom lies at a depth of 0.0 Å for Se and 0.8 Å for Cd", "hse06_gap_eV": 1.46, "r2scan_rvv10_gap_without_spin_orbit_coupling_eV": 1.08, "spin_orbit_coupling_included": true, "bare_ionisation_energy_eV": 6.23, "bare_electron_affinity_eV": 4.77}, "film": {"formula": "Sb2TeSe2", "space_group": "R3m", "lattice_lengths_A": [4.113, 4.113, 29.757], "face": "(0001)", "cells_in_the_ending": 1, "outer_planes_before_relaxing": "Te, Sb at 1.8 Å", "on_the_relaxed_bare_face": "each element's outermost atom lies at a depth of 0.0 Å for Te, 1.7 Å for Sb and 3.5 Å for Se", "note": "The lattice lengths are the unstrained crystal's, and the bare levels the strained film's.", "hse06_gap_eV": 0.33, "r2scan_rvv10_gap_without_spin_orbit_coupling_eV": 0.57, "spin_orbit_coupling_included": true, "bare_ionisation_energy_eV": 4.97, "bare_electron_affinity_eV": 4.64}, "fit": "10 cells of Sb₂TeSe₂(0001) on 5 of CdSe(10-10), with [4-510] along [2-423], in 152.5 Å² and 270 atoms; the film is strained by +5.0% and −0.8% in the plane and −1.8% along its normal", "values": {"valence_offset_eV": 0.78, "conduction_offset_eV": -0.35, "work_of_separation_J_per_m2": 0.24, "shortest_distance_across_A": 3.13, "interface_dipole_eV": -0.48, "alignment": "straddling (type I), with the lower conduction edge in Sb₂TeSe₂ and the higher valence edge in Sb₂TeSe₂"}, "standard_errors": {"valence_offset_eV": 0.2, "conduction_offset_eV": 0.2, "interface_dipole_eV": 0.2}, "definitions": {"valence_offset_eV": "The film's valence edge less the substrate's.", "conduction_offset_eV": "The film's conduction edge less the substrate's.", "work_of_separation_J_per_m2": "The energy to part the interface into two relaxed slabs, with the film still strained.", "shortest_distance_across_A": "The shortest distance between an atom of the substrate and one of the film.", "interface_dipole_eV": "How far joining raises the film's levels against the substrate's, from where a common vacuum level puts them.", "standard_errors": "Rough allowances for tied endings, a field in a slab, charge in r²SCAN's bands or a semimetal's gap on the k-mesh. They aren't statistical, and leave out the method's own error."}, "search": ["the learned potential PET-MAD, with D3's dispersion, relaxed 32 placings, and has a work of separation of 0.25 J/m² for this one", "CdSe ends, before relaxing and in one cell of its face, in CdSe, CdSe at 1.2 Å", "Sb₂TeSe₂ ends, before relaxing and in one cell of its face, in Te, Sb at 1.8 Å"], "other_endings": [], "bonding": "shortest distance across 3.13 Å (Te–Cd, the film's atom first); contacts within 1.17 times their covalent radii and 0.7 Å of both atoms' shortest: Te–Cd 0.7 per nm² at 3.13 Å", "structure": {"cell_A": [[-8.657, 7.049, 0.0], [-4.328, -14.097, 0.0], [0.0, 0.0, 64.0]], "symbols": "Cd Se Cd Se Cd Se Cd Se Cd Se Cd Se Cd Se Cd Se Cd Se Cd Se Cd Se Cd Se Cd Se Cd Se Cd Se Cd Se Cd Se Cd Se Cd Se Cd Se Cd Se Cd Se Cd Se Cd Se Cd Se Cd Se Cd Se Cd Se Cd Se Cd Se Cd Se Cd Se Cd Se Cd Se Cd Se Cd Se Cd Se Cd Se Cd Se Cd Se Cd Se Cd Se Cd Se Cd Se Cd Se Cd Se Cd Se Cd Se Cd Se Cd Se Cd Se Cd Se Cd Se Cd Se Cd Se Cd Se Cd Se Cd Se Cd Se Cd Se Se Sb Se Sb Te Se Sb Se Sb Te Se Sb Se Sb Te Se Sb Se Sb Te Se Sb Se Sb Te Se Sb Se Sb Te Se Sb Se Sb Te Se Sb Se Sb Te Se Sb Se Sb Te Se Sb Se Sb Te Se Sb Se Sb Te Se Sb Se Sb Te Se Sb Se Sb Te Se Sb Se Sb Te Se Sb Se Sb Te Se Sb Se Sb Te Se Sb Se Sb Te Se Sb Se Sb Te Se Sb Se Sb Te Se Sb Se Sb Te Se Sb Se Sb Te Se Sb Se Sb Te Se Sb Se Sb Te Se Sb Se Sb Te Se Sb Se Sb Te Se Sb Se Sb Te Se Sb Se Sb Te Se Sb Se Sb Te Se Sb Se Sb Te Se Sb Se Sb Te", "substrate_atoms": 120, "positions_from_the_learned_potential_A": [[-6.49, -0.51, 8.11], [-6.49, -2.89, 7.27], [-8.66, -3.52, 8.62], [-8.66, -6.24, 8.74], [-4.33, -0.05, 11.26], [-4.33, -2.7, 11.18], [-6.49, -3.53, 12.45], [-6.49, -6.18, 12.45], [-6.49, -0.0, 14.95], [-6.49, -2.65, 14.95], [-8.66, -3.53, 16.2], [-8.66, -6.18, 16.2], [-4.33, -0.0, 18.7], [-4.33, -2.65, 18.7], [-6.49, -3.53, 19.95], [-6.49, -6.18, 19.95], [-6.49, -0.0, 22.45], [-6.49, -2.65, 22.45], [-8.67, -3.53, 23.68], [-8.66, -6.19, 23.69], [-4.37, 0.1, 26.2], [-4.36, -2.65, 26.19], [-6.46, -4.06, 26.82], [-6.43, -6.54, 27.37], [-10.82, -7.56, 8.11], [-6.49, 4.15, 7.27], [-8.66, 3.52, 8.62], [-8.66, 0.8, 8.74], [-8.66, -7.09, 11.26], [-8.66, -9.74, 11.18], [-6.49, 3.52, 12.45], [-6.49, 0.87, 12.45], [-10.82, -7.05, 14.95], [-6.49, 4.39, 14.95], [-8.66, 3.52, 16.2], [-8.66, 0.87, 16.2], [-8.66, -7.05, 18.7], [-8.66, -9.7, 18.7], [-6.49, 3.52, 19.95], [-6.49, 0.87, 19.95], [-10.82, -7.05, 22.45], [-6.49, 4.39, 22.45], [-8.65, 3.53, 23.68], [-8.65, 0.87, 23.67], [-8.7, -7.11, 26.17], [-8.64, -9.79, 26.25], [-6.53, 3.13, 26.95], [-6.53, 0.66, 27.57], [-2.16, -0.51, 8.11], [-2.16, -2.89, 7.27], [-4.33, -3.52, 8.62], [-4.33, -6.24, 8.74], [-8.66, 7.0, 11.26], [-8.66, 4.35, 11.18], [-2.16, -3.53, 12.45], [-2.16, -6.18, 12.45], [-2.16, -0.0, 14.95], [-2.16, -2.65, 14.95], [-4.33, -3.53, 16.2], [-4.33, -6.18, 16.2], [-8.66, 7.05, 18.7], [-8.66, 4.39, 18.7], [-2.16, -3.53, 19.95], [-2.16, -6.18, 19.95], [-2.16, -0.0, 22.45], [-2.16, -2.65, 22.45], [-4.33, -3.52, 23.67], [-4.32, -6.18, 23.67], [-4.38, -14.0, 26.22], [-8.66, 4.42, 26.2], [-2.18, -3.9, 26.84], [-2.09, -6.35, 27.44], [-6.49, -7.56, 8.11], [-6.49, -9.94, 7.27], [-4.33, 3.52, 8.62], [-4.33, 0.8, 8.74], [-4.33, -7.09, 11.26], [-4.33, -9.74, 11.18], [-6.49, -10.57, 12.45], [-2.16, 0.87, 12.45], [-6.49, -7.05, 14.95], [-6.49, -9.7, 14.95], [-4.33, 3.52, 16.2], [-4.33, 0.87, 16.2], [-4.33, -7.05, 18.7], [-4.33, -9.7, 18.7], [-6.49, -10.57, 19.95], [-2.16, 0.87, 19.95], [-6.49, -7.05, 22.45], [-6.49, -9.7, 22.45], [-8.65, -10.58, 23.69], [-4.34, 0.87, 23.68], [-4.21, -7.13, 26.13], [-4.29, -9.81, 26.25], [-6.47, -10.82, 27.35], [-2.23, 0.72, 27.55], [-10.82, -0.51, 8.11], [-10.82, -2.89, 7.27], [-4.33, -10.57, 8.62], [-4.33, -13.29, 8.74], [-8.66, -0.05, 11.26], [-8.66, -2.7, 11.18], [-10.82, -3.53, 12.45], [-10.82, -6.18, 12.45], [-10.82, -0.0, 14.95], [-10.82, -2.65, 14.95], [-4.33, -10.57, 16.2], [-4.33, -13.23, 16.2], [-8.66, -0.0, 18.7], [-8.66, -2.65, 18.7], [-10.82, -3.53, 19.95], [-10.82, -6.18, 19.95], [-10.82, -0.0, 22.45], [-10.82, -2.65, 22.45], [-4.33, -10.59, 23.69], [-4.33, -13.24, 23.69], [-8.6, -0.03, 26.14], [-8.64, -2.75, 26.25], [-10.79, -3.98, 27.1], [-10.83, -6.49, 27.57], [-8.8, -3.9, 56.73], [-10.37, -2.01, 55.28], [-11.02, -4.35, 53.49], [-8.64, -3.86, 51.69], [-9.32, -6.21, 49.96], [-11.0, -4.35, 47.0], [-8.69, -3.87, 45.53], [-9.37, -6.22, 43.76], [-10.95, -4.33, 41.95], [-8.6, -3.86, 40.22], [-9.42, -6.23, 37.27], [-11.0, -4.34, 35.8], [-8.6, -3.87, 34.02], [-4.52, -11.87, 32.14], [-10.8, -4.21, 30.48], [-4.04, -9.54, 56.73], [-5.61, -7.65, 55.28], [-6.25, -9.99, 53.49], [-3.88, -9.5, 51.69], [-4.56, -11.85, 49.96], [-6.24, -9.98, 47.0], [-3.93, -9.51, 45.53], [-4.61, -11.86, 43.76], [-6.19, -9.97, 41.95], [-3.84, -9.5, 40.22], [-4.66, -11.86, 37.27], [-6.24, -9.98, 35.8], [-3.87, -9.49, 34.01], [-8.42, -10.45, 32.17], [-6.07, -9.96, 30.41], [-9.67, 0.33, 56.73], [-2.58, -4.83, 55.28], [-3.22, -7.17, 53.49], [-9.5, 0.37, 51.69], [-10.19, -1.98, 49.96], [-3.21, -7.17, 47.0], [-9.56, 0.36, 45.53], [-10.24, -1.99, 43.76], [-3.16, -7.15, 41.95], [-9.47, 0.37, 40.22], [-10.28, -2.0, 37.27], [-3.21, -7.16, 35.8], [-9.47, 0.41, 34.04], [-5.38, -7.55, 32.24], [-3.09, -7.15, 30.53], [-6.64, 3.15, 56.73], [-8.21, 5.04, 55.28], [-8.85, 2.7, 53.49], [-6.47, 3.19, 51.69], [-7.16, 0.84, 49.96], [-8.84, 2.7, 47.0], [-6.53, 3.18, 45.53], [-7.21, 0.83, 43.76], [-8.78, 2.72, 41.95], [-6.44, 3.19, 40.22], [-7.25, 0.82, 37.27], [-8.84, 2.71, 35.8], [-6.39, 3.14, 34.03], [-2.35, -4.77, 32.16], [-8.65, 2.76, 30.45], [-7.94, -8.13, 56.73], [-9.51, -6.24, 55.28], [-10.15, -8.58, 53.49], [-7.77, -8.09, 51.69], [-8.46, -10.44, 49.96], [-10.14, -8.58, 47.0], [-7.83, -8.1, 45.53], [-8.51, -10.45, 43.76], [-10.08, -8.56, 41.95], [-7.74, -8.09, 40.22], [-8.55, -10.46, 37.27], [-10.13, -8.57, 35.8], [-7.81, -8.03, 34.04], [-7.95, 5.07, 32.21], [-9.92, -8.58, 30.47], [-4.91, -5.31, 56.73], [-6.48, -3.42, 55.28], [-7.12, -5.76, 53.49], [-4.74, -5.27, 51.69], [-5.43, -7.62, 49.96], [-7.11, -5.76, 47.0], [-4.8, -5.28, 45.53], [-5.48, -7.63, 43.76], [-7.05, -5.74, 41.95], [-4.71, -5.27, 40.22], [-5.52, -7.64, 37.27], [-7.1, -5.75, 35.8], [-4.71, -5.33, 34.0], [-9.26, -6.2, 32.23], [-6.95, -5.64, 30.57], [-1.88, -2.49, 56.73], [-3.45, -0.6, 55.28], [-4.09, -2.94, 53.49], [-1.71, -2.45, 51.69], [-2.4, -4.8, 49.96], [-4.08, -2.94, 47.0], [-1.77, -2.46, 45.53], [-2.45, -4.81, 43.76], [-4.02, -2.92, 41.95], [-1.68, -2.45, 40.22], [-2.49, -4.82, 37.27], [-4.07, -2.93, 35.8], [-1.67, -2.46, 34.01], [-6.29, -3.33, 32.21], [-3.91, -2.9, 30.44], [-11.83, -6.72, 56.73], [-4.74, -11.87, 55.28], [-1.06, -0.12, 53.49], [-11.67, -6.68, 51.69], [-8.02, 5.07, 49.96], [-1.05, -0.12, 47.0], [-11.72, -6.69, 45.53], [-8.07, 5.06, 43.76], [-0.99, -0.1, 41.95], [-11.63, -6.68, 40.22], [-8.12, 5.05, 37.27], [-1.04, -0.11, 35.8], [-11.67, -6.66, 34.04], [-3.18, -0.56, 32.19], [-0.79, -0.16, 30.5], [-5.77, -1.08, 56.73], [-7.34, 0.81, 55.28], [-7.99, -1.53, 53.49], [-5.61, -1.04, 51.69], [-6.29, -3.39, 49.96], [-7.97, -1.53, 47.0], [-5.66, -1.05, 45.53], [-6.34, -3.4, 43.76], [-7.92, -1.51, 41.95], [-5.57, -1.04, 40.22], [-6.39, -3.41, 37.27], [-7.97, -1.52, 35.8], [-5.56, -0.98, 34.03], [-10.17, -1.94, 32.22], [-7.81, -1.5, 30.46], [-2.74, 1.74, 56.73], [-8.64, -10.47, 55.28], [-4.96, 1.29, 53.49], [-2.58, 1.78, 51.69], [-3.26, -0.57, 49.96], [-4.94, 1.29, 47.0], [-2.63, 1.77, 45.53], [-3.31, -0.58, 43.76], [-4.89, 1.31, 41.95], [-2.54, 1.78, 40.22], [-3.36, -0.59, 37.27], [-4.94, 1.3, 35.8], [-2.5, 1.73, 34.02], [-7.09, 0.85, 32.17], [-4.72, 1.33, 30.5]], "relaxed_positions_A": [[-6.49, -0.51, 8.11], [-6.49, -2.89, 7.27], [-8.66, -3.52, 8.62], [-8.66, -6.24, 8.74], [-4.33, -0.05, 11.26], [-4.33, -2.7, 11.18], [-6.49, -3.53, 12.45], [-6.49, -6.18, 12.45], [-6.49, -0.0, 14.95], [-6.49, -2.65, 14.95], [-8.66, -3.53, 16.2], [-8.66, -6.18, 16.2], [-4.33, -0.0, 18.7], [-4.33, -2.65, 18.7], [-6.49, -3.53, 19.95], [-6.49, -6.18, 19.95], [-6.49, -0.0, 22.45], [-6.49, -2.65, 22.45], [-8.67, -3.54, 23.69], [-8.66, -6.19, 23.68], [-4.38, 0.1, 26.2], [-4.36, -2.64, 26.18], [-6.46, -4.05, 26.82], [-6.44, -6.52, 27.35], [-10.82, -7.56, 8.11], [-6.49, 4.15, 7.27], [-8.66, 3.52, 8.62], [-8.66, 0.8, 8.74], [-8.66, -7.09, 11.26], [-8.66, -9.74, 11.18], [-6.49, 3.52, 12.45], [-6.49, 0.87, 12.45], [-10.82, -7.05, 14.95], [-6.49, 4.39, 14.95], [-8.66, 3.52, 16.2], [-8.66, 0.87, 16.2], [-8.66, -7.05, 18.7], [-8.66, -9.7, 18.7], [-6.49, 3.52, 19.95], [-6.49, 0.87, 19.95], [-10.82, -7.05, 22.45], [-6.49, 4.39, 22.45], [-8.65, 3.53, 23.69], [-8.65, 0.88, 23.65], [-8.71, -7.11, 26.17], [-8.64, -9.79, 26.25], [-6.53, 3.13, 26.95], [-6.54, 0.66, 27.55], [-2.16, -0.51, 8.11], [-2.16, -2.89, 7.27], [-4.33, -3.52, 8.62], [-4.33, -6.24, 8.74], [-8.66, 7.0, 11.26], [-8.66, 4.35, 11.18], [-2.16, -3.53, 12.45], [-2.16, -6.18, 12.45], [-2.16, -0.0, 14.95], [-2.16, -2.65, 14.95], [-4.33, -3.53, 16.2], [-4.33, -6.18, 16.2], [-8.66, 7.05, 18.7], [-8.66, 4.39, 18.7], [-2.16, -3.53, 19.95], [-2.16, -6.18, 19.95], [-2.16, -0.0, 22.45], [-2.16, -2.65, 22.45], [-4.33, -3.52, 23.68], [-4.32, -6.17, 23.65], [-4.38, -13.99, 26.22], [-8.66, 4.43, 26.19], [-2.18, -3.88, 26.85], [-2.1, -6.34, 27.42], [-6.49, -7.56, 8.11], [-6.49, -9.94, 7.27], [-4.33, 3.52, 8.62], [-4.33, 0.8, 8.74], [-4.33, -7.09, 11.26], [-4.33, -9.74, 11.18], [-6.49, -10.57, 12.45], [-2.16, 0.87, 12.45], [-6.49, -7.05, 14.95], [-6.49, -9.7, 14.95], [-4.33, 3.52, 16.2], [-4.33, 0.87, 16.2], [-4.33, -7.05, 18.7], [-4.33, -9.7, 18.7], [-6.49, -10.57, 19.95], [-2.16, 0.87, 19.95], [-6.49, -7.05, 22.45], [-6.49, -9.7, 22.45], [-8.65, -10.58, 23.71], [-4.33, 0.87, 23.67], [-4.22, -7.13, 26.13], [-4.29, -9.81, 26.25], [-6.46, -10.82, 27.39], [-2.23, 0.71, 27.53], [-10.82, -0.51, 8.11], [-10.82, -2.89, 7.27], [-4.33, -10.57, 8.62], [-4.33, -13.29, 8.74], [-8.66, -0.05, 11.26], [-8.66, -2.7, 11.18], [-10.82, -3.53, 12.45], [-10.82, -6.18, 12.45], [-10.82, -0.0, 14.95], [-10.82, -2.65, 14.95], [-4.33, -10.57, 16.2], [-4.33, -13.23, 16.2], [-8.66, -0.0, 18.7], [-8.66, -2.65, 18.7], [-10.82, -3.53, 19.95], [-10.82, -6.18, 19.95], [-10.82, -0.0, 22.45], [-10.82, -2.65, 22.45], [-4.33, -10.59, 23.7], [-4.33, -13.24, 23.68], [-8.61, -0.03, 26.14], [-8.65, -2.74, 26.24], [-10.79, -3.98, 27.12], [-10.84, -6.49, 27.56], [-8.81, -3.89, 56.75], [-10.37, -2.0, 55.3], [-11.02, -4.34, 53.51], [-8.64, -3.85, 51.71], [-9.33, -6.2, 49.98], [-11.01, -4.34, 47.03], [-8.69, -3.87, 45.56], [-9.38, -6.21, 43.79], [-10.95, -4.32, 41.97], [-8.61, -3.85, 40.24], [-9.42, -6.22, 37.29], [-11.0, -4.34, 35.82], [-8.6, -3.89, 34.01], [-4.53, -11.86, 32.17], [-10.8, -4.21, 30.48], [-4.05, -9.53, 56.75], [-5.61, -7.64, 55.3], [-6.26, -9.98, 53.51], [-3.88, -9.49, 51.71], [-4.57, -11.84, 49.98], [-6.25, -9.98, 47.03], [-3.93, -9.51, 45.56], [-4.61, -11.85, 43.79], [-6.19, -9.96, 41.97], [-3.84, -9.49, 40.24], [-4.66, -11.86, 37.29], [-6.24, -9.98, 35.82], [-3.87, -9.49, 34.02], [-8.42, -10.45, 32.18], [-6.07, -9.97, 30.38], [-9.67, 0.34, 56.75], [-2.58, -4.82, 55.3], [-3.23, -7.16, 53.51], [-9.51, 0.38, 51.71], [-10.19, -1.97, 49.98], [-3.22, -7.16, 47.03], [-9.56, 0.36, 45.56], [-10.24, -1.98, 43.79], [-3.16, -7.14, 41.97], [-9.47, 0.38, 40.24], [-10.29, -1.99, 37.29], [-3.21, -7.16, 35.82], [-9.46, 0.42, 34.04], [-5.38, -7.54, 32.29], [-3.08, -7.15, 30.54], [-6.64, 3.16, 56.75], [-8.21, 5.05, 55.3], [-8.86, 2.71, 53.51], [-6.48, 3.19, 51.71], [-7.16, 0.85, 49.98], [-8.84, 2.71, 47.03], [-6.53, 3.18, 45.56], [-7.21, 0.84, 43.79], [-8.79, 2.72, 41.97], [-6.44, 3.2, 40.24], [-7.26, 0.83, 37.29], [-8.84, 2.71, 35.82], [-6.39, 3.14, 34.03], [-2.35, -4.77, 32.19], [-8.64, 2.77, 30.45], [-7.94, -8.12, 56.75], [-9.51, -6.23, 55.3], [-10.15, -8.57, 53.51], [-7.78, -8.08, 51.71], [-8.46, -10.43, 49.98], [-10.14, -8.57, 47.03], [-7.83, -8.1, 45.56], [-8.51, -10.44, 43.79], [-10.09, -8.55, 41.97], [-7.74, -8.08, 40.24], [-8.55, -10.45, 37.29], [-10.14, -8.57, 35.82], [-7.8, -8.0, 34.04], [-7.95, 5.07, 32.22], [-9.92, -8.59, 30.47], [-4.91, -5.3, 56.75], [-6.48, -3.41, 55.3], [-7.12, -5.75, 53.51], [-4.75, -5.26, 51.71], [-5.43, -7.61, 49.98], [-7.11, -5.75, 47.03], [-4.8, -5.28, 45.56], [-5.48, -7.62, 43.79], [-7.06, -5.73, 41.97], [-4.71, -5.26, 40.24], [-5.52, -7.63, 37.29], [-7.11, -5.75, 35.82], [-4.7, -5.34, 33.98], [-9.27, -6.2, 32.27], [-6.95, -5.64, 30.56], [-1.88, -2.48, 56.75], [-3.45, -0.59, 55.3], [-4.09, -2.93, 53.51], [-1.72, -2.44, 51.71], [-2.4, -4.79, 49.98], [-4.08, -2.93, 47.03], [-1.77, -2.46, 45.56], [-2.45, -4.8, 43.79], [-4.03, -2.91, 41.97], [-1.68, -2.44, 40.24], [-2.5, -4.81, 37.29], [-4.08, -2.93, 35.82], [-1.67, -2.46, 34.02], [-6.29, -3.34, 32.23], [-3.9, -2.9, 30.45], [-11.84, -6.71, 56.75], [-4.75, -11.87, 55.3], [-1.06, -0.11, 53.51], [-11.67, -6.67, 51.71], [-8.03, 5.08, 49.98], [-1.05, -0.11, 47.03], [-11.72, -6.69, 45.56], [-8.08, 5.07, 43.79], [-1.0, -0.09, 41.97], [-11.64, -6.67, 40.24], [-8.12, 5.06, 37.29], [-1.05, -0.11, 35.82], [-11.66, -6.64, 34.02], [-3.18, -0.56, 32.23], [-0.79, -0.15, 30.49], [-5.78, -1.07, 56.75], [-7.34, 0.82, 55.3], [-7.99, -1.52, 53.51], [-5.61, -1.03, 51.71], [-6.3, -3.38, 49.98], [-7.98, -1.52, 47.03], [-5.66, -1.05, 45.56], [-6.35, -3.39, 43.79], [-7.92, -1.5, 41.97], [-5.58, -1.03, 40.24], [-6.39, -3.4, 37.29], [-7.97, -1.52, 35.82], [-5.56, -0.97, 34.03], [-10.18, -1.94, 32.24], [-7.81, -1.5, 30.47], [-2.75, 1.75, 56.75], [-8.64, -10.46, 55.3], [-4.96, 1.3, 53.51], [-2.58, 1.78, 51.71], [-3.27, -0.56, 49.98], [-4.95, 1.3, 47.03], [-2.63, 1.77, 45.56], [-3.32, -0.57, 43.79], [-4.89, 1.32, 41.97], [-2.55, 1.79, 40.24], [-3.36, -0.58, 37.29], [-4.94, 1.3, 35.82], [-2.5, 1.74, 34.01], [-7.1, 0.86, 32.22], [-4.73, 1.34, 30.5]], "largest_force_eV_per_A": 0.044}, "notes_on_the_results": {"warnings": ["The slab of Sb₂TeSe₂ carries a field, by which its levels are put 0.61 eV lower at the interface than in its middle. The values are less sure for that.", "Alone, the slab of Sb₂TeSe₂ has states deep in its gap, as a face that isn't fully reconstructed does. Its bare levels, the dipole and the work may therefore be far from a real surface's, and so may the line-up where the crystals hardly bond.", "Spin–orbit coupling may close or invert Sb₂TeSe₂'s gap, so its edges may be out by a few tenths of an eV.", "In r²SCAN's narrower gaps the two crystals' bands overlap, so charge that passes between them may make the offsets too small.", "The comparison with measurements had no search of the whole zone, and took every spin–orbit shift from r²SCAN, so it doesn't test how the edges of Sb₂TeSe₂ are found here."]}, "run_times": ["structure search with the learned potential PET-MAD and D3 (270 atoms): 438 s on 16 vCPUs (AMD EPYC).", "r²SCAN+rVV10 potentials and edges of a bulk crystal in our DFT code, 2 runs (4 to 5 atoms): 6 s each on 16 vCPUs (AMD EPYC).", "HSE06 band edges of a bulk crystal in our DFT code, 2 runs (4 to 5 atoms): 21 to 26 s each on 16 vCPUs (Intel Xeon).", "r²SCAN+rVV10 relaxation of a slab in our DFT code (270 atoms): 710 s on 60 vCPUs (AMD EPYC).", "r²SCAN+rVV10 single point of a slab in our DFT code (270 atoms): 305 s on 60 vCPUs (AMD EPYC).", "r²SCAN+rVV10 relaxation of a slab in our DFT code, 2 runs (120 to 150 atoms): 118 to 418 s each on 16 vCPUs (AMD EPYC).", "r²SCAN+rVV10 single point of a slab in our DFT code, 2 runs (120 to 150 atoms): 137 to 300 s each on 16 vCPUs (AMD EPYC, Intel Xeon).", "r²SCAN+rVV10 relaxation of a slab in our DFT code, with no result as it stopped with an error, 2 runs: 513 to 521 s each on 16 vCPUs (Intel Xeon).", "r²SCAN+rVV10 single point of a slab in our DFT code, with no result as it stopped with an error, 2 runs: 561 to 572 s each on 16 vCPUs (Intel Xeon).", "HSE06 band edges of CdSe, at listed points and over the zone, in our DFT code (4 atoms): 12 s on 16 vCPUs (Intel Xeon).", "HSE06 band edges of Sb₂TeSe₂, at listed points and over the zone, in our DFT code (5 atoms): 22 s on 16 vCPUs (Intel Xeon).", "HSE06 band edges of Sb₂TeSe₂ over the zone, without and with spin–orbit coupling, each started from r²SCAN, in our DFT code (5 atoms): 251 s on 16 vCPUs (Intel Xeon)."]}